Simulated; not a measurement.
{"formula": "CmSF", "space_group": "P4/nmm", "property": "orbital make-up of the electronic states", "method": {"name": "r²SCAN, with Löwdin's projections of the states", "program": "our DFT code", "known_error": "In our tests on 61 crystals, our DFT code and VASP agreed within 0.05 eV on a centre and 1 point on a share nine times in ten, but another choice of orbitals often changes a share by 10 to 60% of itself, and typically moves a centre by 0.1 eV, or by 0.3 for an early metal's d and 0.7 for a metal's p."}, "notes": ["Our DFT code projects the states on free atoms' orbitals, made orthogonal by Löwdin's method, and our own script averages over energy, so counts and shares are approximate.", "A shell's centre is the mean energy of the middle 80% of its filled states, over all its element's atoms, and its marks are the means around their 10% and 90% points. Its count includes its share of the bonds, so a formally empty shell has one too.", "What a shell has below the lowest energy that is counted, as in the 2s bands of N, O and F, is left out, so its count can be short.", "Energies are from the valence-band top, and states are counted down to −12 eV. A shell may have gaps between its marks, so its centre is a mean and needn't be a level. Weight in a distant band can pull a mark far out, and the centre too.", "In reality the 5f states of Cm are much changed by spin–orbit coupling and by correlation, which are left out, so their figures are only a rough guide.", "The shares of the highest filled and the lowest empty state are means over any states that are degenerate with them. Those within 0.3 eV can differ, since a flatter band nearby can outweigh that state.", "The rest of the states lies in shells that aren't named, such as most elements' outer s, or in no orbital, as between the atoms. Most metals' empty p shells aren't projected on, so their neighbours' counts and shares take in part of that weight.", "The d shell of Cm is wide enough to take in part of the neighbours' states, so its weight in the filled states can be too high.", "The remaining notes are on the crystal's structure and ground state.", "Nearly all the compounds of Cm from which the hull is built are copies of like elements' compounds, so a missing competing phase is likelier than usual.", "The gap in r²SCAN is typically 20 to 30% too narrow, by our tests.", "r²SCAN can choose the wrong magnetic order, or give one to a crystal that really has none."], "values": {"filled_shells": {"Cm 6d": {"electrons_per_atom": 1.5, "centre_eV": -4.13, "lower_mark_eV": -11.3, "upper_mark_eV": -0.9}, "Cm 5f": {"electrons_per_atom": 7.1, "centre_eV": -2.24, "lower_mark_eV": -2.7, "upper_mark_eV": -1.6}, "S 3p": {"electrons_per_atom": 4.6, "centre_eV": -1.79, "lower_mark_eV": -3.2, "upper_mark_eV": -0.5}, "F 2p": {"electrons_per_atom": 5.5, "centre_eV": -5.58, "lower_mark_eV": -6.3, "upper_mark_eV": -4.2}}, "shares_within_0.3_eV_of_the_valence_band_top_percent": {"S 3p": 77, "Cm 5f": 13, "Cm 6d": 5, "F 2p": 2, "the rest": 3}, "shares_within_0.3_eV_of_the_conduction_band_bottom_percent": {"Cm 6d": 71, "Cm 5f": 18, "S 3p": 1, "F 2p": 1, "the rest": 9}, "shares_of_the_highest_filled_state_percent": {"S 3p": 81, "Cm 5f": 14, "Cm 6d": 2, "F 2p": 1, "the rest": 2}, "shares_of_the_lowest_empty_state_percent": {"Cm 6d": 79, "Cm 5f": 11, "the rest": 9}}, "structure": {"origin_choice": 2, "cell": {"a": 3.9, "c": 6.93}, "sites": [["Cm", "2c", 0.25, 0.25, 0.232], ["S", "2c", 0.25, 0.25, 0.6475], ["F", "2a", 0.75, 0.25, 0]], "relaxed_in": "r²SCAN", "starting_structure": "a guess, made by putting other elements into another crystal's structure, with its cell estimated from like compounds, by learned potentials and a fit to DFT's volumes"}, "ground_state": {"method": "r²SCAN", "program": "our DFT code", "energy_above_hull_meV_per_atom": 0, "magnetic_order": "antiferromagnetic"}, "run_times": {"this_property": ["Our DFT code, r²SCAN single point with density of states (12 atoms, 100 k-points, 800-point k-mesh for the density of states, spin-polarised): 40 s on 16 vCPUs (Intel Xeon)."]}}